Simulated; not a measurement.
{"material": "P6/mmm YSi₂(11-20) on Fd-3m La₂Zr₂O₇(110)", "family": "metals on semiconductors and insulators", "design": {"substrate": "La2Zr2O7", "film": "YSi2 P6/mmm", "fit": 1}, "method": "One abrupt interface between two stoichiometric slabs in vacuum, at 0 K, with the film strained to the substrate. Indices are on the axes of each space group's standard setting. Each crystal was relaxed beforehand in r²SCAN+rVV10 in VASP. The learned potential PET-MAD ranked its faces and endings, and with D3 chose the arrangement, and but for magnetic metals and some other magnets set the film's thinning and inner displacements and each slab's far face, which DFT holds as they are. r²SCAN+rVV10 in our DFT code (PAW, 480 eV, dipole correction) relaxed up to 6 Å on each side of the interface, and the same atoms of each slab alone, for up to three pairs of endings. The values are those of the pair with the highest work of separation less the cost of its two cuts, which is the potential's less what the bare slabs gain in DFT. Band edges are those of the unstrained bulk crystals in HSE06, plus any spin–orbit shift from r²SCAN in VASP, lined up by the atoms' potentials in each slab's middle, and followed to the interface along any field there.", "check_against_measurements": {"summary": "The barriers were compared with published measurements on 249 pairs, whatever face was measured and with a pair's two barriers related by its measured gap, and were 0.45 eV off for electrons and 0.53 for holes (root mean square), with the largest misses on wide gaps. Their differences between two substrates under one metal beat predicting none, though for electrons only narrowly without the gaps of over 5 eV, but those between two metals on one substrate didn't: they were 0.44 eV off against 0.38, though 70% of those measured at 0.2 eV or more had the right sign. The works were compared with those of 62 pairs, mostly from liquid drops on ceramics or glass and then raised by 28% (the median by which the solid metals' calculated surface energies exceed their liquids' measured surface tensions), and were 0.76 J/m² too high on average, most of all on nitrides, SiC and diamond, and their differences were worse than predicting none (1.04 against 0.54 J/m²). The dipole is unchecked. Where two metals' barriers were calculated to differ by 0.65 eV or more, the measured difference was typically a third of that, so a ranking of metals is the calculation's, and may not hold in real contacts. The 25 electron barriers that were calculated at 0.6 eV or less, with 1.5 eV or more for holes, were 0.5 eV too low on average. About a fifth of the library was added after this comparison: most of its magnets, ordered alloys and semimetals, every crystal of over 24 atoms, and those with Pr, Nd or a noble gas. Eleven electron barriers with those metals, seven of them Cr's, were then 0.77 eV off, or 0.43 without Cr on BN, which was 2.2 eV too low. Three more were stopped unfinished.", "properties": {"electron barrier": {"bar": "missed, with an error in a change of substrate of 0.63 eV, against a bar of 0.40 and 1.31 for predicting no change", "least_change_taken_as_resolved": "0.65 eV"}, "hole barrier": {"bar": "missed, with an error in a change of substrate of 0.80 eV, against a bar of 0.40 and 1.71 for predicting no change", "least_change_taken_as_resolved": "0.8 eV"}}, "failed": {"a barrier's change between two metals on one substrate": "an error of 0.44 eV, against a bar of 0.40 and 0.38 for predicting no change", "work of separation": "an error in a change of 1.04 J/m², against a bar of 0.45 and 0.54 for predicting no change"}}, "known_limit": "Against measurements of liquid metals on crystals with a gap, this method's works of separation did worse than predicting no change. They are those of ideal, clean faces, and can be many times the measured ones, above all on diamond, SiC and nitrides. Our DFT code often warns that a k-mesh, which is shifted off Γ, lacks the crystal's symmetry. For 107 bulk crystals with that warning, the HSE06 gaps were within 0.1 eV of VASP's. Its effect on the slabs is untested.", "warnings": ["Nothing tests how far the two crystals would react in time, or whether this interface could be grown. Other faces, endings or oxygen contents can give very different values."], "caution": "Some of these results are doubtful; see the notes after them.", "substrate": {"formula": "La2Zr2O7", "space_group": "Fd-3m", "lattice_lengths_A": [10.784, 10.784, 10.784], "face": "(110)", "cells_in_the_ending": 1, "outer_planes_before_relaxing": "O₂, LaZr at 0.3 Å, O₂ at 0.7 Å, La₂Zr₂O₆ at 2.2 Å (the cut goes through a plane of O₄, and leaves it partly filled, with O₂)", "on_the_relaxed_bare_face": "each element's outermost atom lies at a depth of 0.0 Å for O, 0.2 Å for La and 0.3 Å for Zr", "hse06_gap_eV": 5.55, "r2scan_rvv10_gap_without_spin_orbit_coupling_eV": 4.49, "spin_orbit_coupling_included": true, "bare_ionisation_energy_eV": 6.65, "bare_electron_affinity_eV": 1.1}, "film": {"formula": "YSi2", "space_group": "P6/mmm", "lattice_lengths_A": [4.067, 4.067, 3.975], "face": "(11-20)", "cells_in_the_ending": 1, "outer_planes_before_relaxing": "YSi₂, YSi₂ at 2.0 Å", "on_the_relaxed_bare_face": "each element's outermost atom lies at a depth of 0.0 Å for Si and 0.2 Å for Y", "note": "The lattice lengths are the unstrained crystal's, and the bare levels the strained film's.", "bare_work_function_eV": 3.77}, "fit": "6 cells of YSi₂(11-20) on 2 of La₂Zr₂O₇(110), with [0001] along [1-10], in 164.5 Å² and 328 atoms; the film is strained by +2.1% and −4.1% in the plane and +0.2% along its normal", "values": {"electron_barrier_eV": 1.69, "hole_barrier_eV": 3.86, "work_of_separation_J_per_m2": 0.88, "shortest_distance_across_A": 2.17, "interface_dipole_eV": 0.98}, "standard_errors": {}, "definitions": {"electron_barrier_eV": "The substrate's conduction edge less the Fermi level.", "hole_barrier_eV": "The Fermi level less the substrate's valence edge.", "work_of_separation_J_per_m2": "The energy to part the interface into two relaxed slabs, with the film still strained.", "shortest_distance_across_A": "The shortest distance between an atom of the substrate and one of the film.", "interface_dipole_eV": "How far joining raises the film's levels against the substrate's, from where a common vacuum level puts them."}, "search": ["the learned potential PET-MAD, with D3's dispersion, relaxed 32 placings, and has a work of separation of 0.89 J/m² for this one", "La₂Zr₂O₇ ends, before relaxing and in one cell of its face, in O₂, LaZr at 0.3 Å, O₂ at 0.7 Å, La₂Zr₂O₆ at 2.2 Å (the cut goes through a plane of O₄, and leaves it partly filled, with O₂)", "YSi₂ ends, before relaxing and in one cell of its face, in YSi₂, YSi₂ at 2.0 Å"], "other_endings": [], "bonding": "shortest distance across 2.17 Å (Y–O, the film's atom first); contacts within 1.17 times their covalent radii and 0.7 Å of both atoms' shortest: Y–O 2.4 per nm² at 2.17–2.24 Å, Si–Zr 1.2 per nm² at 2.78–2.90 Å, Si–La 1.2 per nm² at 2.94–2.96 Å", "structure": {"cell_A": [[7.625, 0.0, 0.0], [0.0, 21.567, 0.0], [0.0, 0.0, 46.08]], "symbols": "O O La Zr O O La La Zr Zr O O O O O O O O O O La La Zr Zr O O O O La La Zr Zr O O O O O O O O O O La La Zr Zr O O O O La La Zr Zr O O O O O O O O O O La La Zr Zr O O O O La La Zr Zr O O O O O O O O O O La La Zr Zr O O O O La La Zr Zr O O O O O O O O La Zr O O O O La Zr O O La La Zr Zr O O O O O O O O O O La La Zr Zr O O O O La La Zr Zr O O O O O O O O O O La La Zr Zr O O O O La La Zr Zr O O O O O O O O O O La La Zr Zr O O O O La La Zr Zr O O O O O O O O O O La La Zr Zr O O O O La La Zr Zr O O O O O O O O La Zr O O Y Si Si Y Si Si Y Si Si Y Si Si Y Si Si Y Si Si Y Si Si Y Si Si Y Si Si Y Si Si Y Si Si Y Si Si Y Si Si Y Si Si Y Si Si Y Si Si Y Si Si Y Si Si Y Si Si Y Si Si Y Si Si Y Si Si Y Si Si Y Si Si Y Si Si Y Si Si Y Si Si Y Si Si Y Si Si Y Si Si Y Si Si Y Si Si Y Si Si Y Si Si Y Si Si Y Si Si", "substrate_atoms": 220, "positions_from_the_learned_potential_A": [[5.93, 8.13, 7.11], [1.7, 8.14, 7.11], [3.81, 9.62, 7.33], [7.62, 9.26, 7.43], [1.49, 0.01, 7.66], [6.13, 0.01, 7.66], [1.93, 6.74, 9.11], [5.7, 6.74, 9.11], [1.81, 1.2, 9.28], [5.82, 1.2, 9.27], [3.81, 8.34, 9.15], [0.0, 5.55, 9.26], [0.0, 2.13, 9.2], [3.81, 0.68, 8.98], [0.0, 8.57, 9.27], [3.81, 5.23, 9.19], [1.6, 21.53, 10.8], [2.25, 2.71, 10.65], [5.37, 2.71, 10.65], [6.03, 21.53, 10.8], [7.62, 4.05, 10.95], [3.81, 9.31, 11.19], [7.62, 9.36, 11.18], [3.81, 4.12, 10.96], [6.03, 8.11, 11.44], [5.38, 5.39, 11.47], [2.24, 5.39, 11.46], [1.6, 8.11, 11.44], [5.72, 1.35, 13.0], [1.91, 1.35, 13.0], [5.72, 6.74, 13.0], [1.91, 6.74, 13.0], [0.0, 2.7, 13.0], [3.81, 0.0, 13.0], [3.81, 7.63, 13.0], [0.0, 5.85, 13.0], [3.81, 3.16, 13.0], [0.0, 10.32, 13.0], [5.39, 5.39, 14.58], [6.05, 8.09, 14.58], [1.58, 8.09, 14.58], [2.23, 5.39, 14.58], [3.81, 9.44, 14.9], [0.0, 4.04, 14.9], [3.81, 4.04, 14.9], [0.0, 9.44, 14.9], [2.23, 2.7, 15.23], [1.58, 0.0, 15.23], [6.05, 0.0, 15.23], [5.39, 2.7, 15.23], [1.91, 6.74, 16.81], [5.72, 6.74, 16.81], [1.91, 1.35, 16.81], [5.72, 1.35, 16.81], [3.81, 8.09, 16.81], [0.0, 5.39, 16.81], [0.0, 2.23, 16.81], [3.81, 0.46, 16.81], [0.0, 8.55, 16.81], [3.81, 4.93, 16.81], [1.58, 0.0, 18.39], [2.23, 2.7, 18.39], [5.39, 2.7, 18.39], [6.05, 0.0, 18.39], [0.0, 4.04, 18.72], [3.81, 9.44, 18.72], [0.0, 9.44, 18.72], [3.81, 4.04, 18.72], [6.05, 8.09, 19.04], [5.39, 5.39, 19.04], [2.23, 5.39, 19.04], [1.58, 8.09, 19.04], [5.72, 1.35, 20.62], [1.91, 1.35, 20.62], [5.72, 6.74, 20.62], [1.91, 6.74, 20.62], [0.0, 2.7, 20.62], [3.81, 0.0, 20.62], [3.81, 7.63, 20.62], [0.0, 5.85, 20.62], [3.81, 3.16, 20.62], [0.0, 10.32, 20.62], [5.37, 5.37, 22.18], [6.05, 8.12, 22.17], [1.59, 8.11, 22.19], [2.24, 5.38, 22.19], [3.84, 9.25, 22.39], [7.61, 4.03, 22.7], [3.81, 4.07, 22.68], [7.62, 9.37, 22.48], [2.26, 2.66, 23.08], [1.77, 21.55, 22.63], [5.86, 21.56, 22.63], [5.36, 2.67, 23.1], [1.94, 6.72, 24.44], [5.67, 6.66, 24.62], [1.73, 1.11, 24.33], [5.9, 1.1, 24.34], [3.84, 8.28, 24.45], [7.62, 5.54, 24.4], [0.0, 2.22, 24.44], [3.82, 0.43, 24.45], [7.62, 8.54, 24.4], [3.8, 5.21, 24.45], [1.74, 0.35, 26.4], [5.89, 0.35, 26.4], [3.8, 9.87, 26.14], [0.0, 9.41, 26.21], [5.92, 8.15, 26.66], [1.72, 8.15, 26.64], [5.93, 18.92, 7.11], [1.7, 18.92, 7.11], [3.81, 20.41, 7.33], [7.62, 20.04, 7.43], [1.49, 10.79, 7.66], [6.13, 10.79, 7.66], [1.93, 17.53, 9.11], [5.7, 17.53, 9.11], [1.81, 11.99, 9.28], [5.82, 11.98, 9.27], [3.81, 19.12, 9.15], [0.0, 16.33, 9.26], [0.0, 12.92, 9.2], [3.81, 11.46, 8.98], [0.0, 19.35, 9.27], [3.81, 16.01, 9.19], [1.6, 10.75, 10.8], [2.25, 13.49, 10.65], [5.37, 13.5, 10.65], [6.03, 10.75, 10.8], [7.62, 14.84, 10.95], [3.81, 20.1, 11.19], [7.62, 20.14, 11.18], [3.81, 14.9, 10.96], [6.03, 18.89, 11.44], [5.38, 16.17, 11.47], [2.24, 16.17, 11.46], [1.6, 18.89, 11.44], [5.72, 12.13, 13.0], [1.91, 12.13, 13.0], [5.72, 17.52, 13.0], [1.91, 17.52, 13.0], [0.0, 13.48, 13.0], [3.81, 10.78, 13.0], [3.81, 18.41, 13.0], [0.0, 16.64, 13.0], [3.81, 13.94, 13.0], [0.0, 21.11, 13.0], [5.39, 16.18, 14.58], [6.05, 18.87, 14.58], [1.58, 18.87, 14.58], [2.23, 16.18, 14.58], [3.81, 20.22, 14.9], [0.0, 14.83, 14.9], [3.81, 14.83, 14.9], [0.0, 20.22, 14.9], [2.23, 13.48, 15.23], [1.58, 10.78, 15.23], [6.05, 10.78, 15.23], [5.39, 13.48, 15.23], [1.91, 17.52, 16.81], [5.72, 17.52, 16.81], [1.91, 12.13, 16.81], [5.72, 12.13, 16.81], [3.81, 18.87, 16.81], [0.0, 16.18, 16.81], [0.0, 13.02, 16.81], [3.81, 11.25, 16.81], [0.0, 19.33, 16.81], [3.81, 15.71, 16.81], [1.58, 10.78, 18.39], [2.23, 13.48, 18.39], [5.39, 13.48, 18.39], [6.05, 10.78, 18.39], [0.0, 14.83, 18.72], [3.81, 20.22, 18.72], [0.0, 20.22, 18.72], [3.81, 14.83, 18.72], [6.05, 18.87, 19.04], [5.39, 16.18, 19.04], [2.23, 16.18, 19.04], [1.58, 18.87, 19.04], [5.72, 12.13, 20.62], [1.91, 12.13, 20.62], [5.72, 17.52, 20.62], [1.91, 17.52, 20.62], [0.0, 13.48, 20.62], [3.81, 10.78, 20.62], [3.81, 18.41, 20.62], [0.0, 16.64, 20.62], [3.81, 13.94, 20.62], [0.0, 21.11, 20.62], [5.34, 16.17, 22.16], [6.17, 18.84, 22.27], [1.47, 18.83, 22.29], [2.28, 16.16, 22.15], [3.82, 20.14, 22.45], [7.62, 14.88, 22.55], [3.81, 14.82, 22.57], [7.62, 20.28, 22.45], [2.17, 13.5, 22.81], [1.63, 10.76, 22.85], [6.0, 10.76, 22.85], [5.45, 13.5, 22.82], [1.99, 17.31, 24.43], [5.61, 17.25, 24.51], [1.8, 12.11, 24.28], [5.82, 12.1, 24.29], [3.83, 18.77, 24.29], [7.62, 16.26, 24.34], [0.0, 13.02, 24.45], [3.81, 11.9, 24.75], [0.0, 21.2, 24.37], [3.79, 15.72, 24.44], [1.51, 10.77, 25.79], [6.12, 10.77, 25.8], [3.82, 20.28, 26.05], [0.0, 20.29, 26.22], [6.09, 19.13, 25.87], [1.55, 19.13, 25.86], [5.72, 4.28, 38.74], [0.0, 6.63, 38.97], [0.01, 1.91, 38.97], [5.72, 7.86, 36.89], [0.01, 3.04, 36.89], [0.01, 5.5, 36.89], [5.73, 4.27, 34.87], [0.01, 6.68, 34.87], [0.01, 1.85, 34.87], [5.73, 7.83, 32.86], [0.01, 3.07, 32.85], [0.01, 5.44, 32.87], [5.72, 4.25, 30.86], [0.0, 6.6, 30.81], [0.01, 1.92, 30.78], [5.74, 7.86, 28.8], [7.62, 3.07, 28.73], [7.59, 5.46, 28.75], [5.72, 18.65, 38.74], [0.0, 21.01, 38.97], [0.01, 16.29, 38.97], [5.72, 0.67, 36.89], [0.01, 17.41, 36.89], [0.01, 19.88, 36.89], [5.73, 18.65, 34.87], [0.01, 21.06, 34.87], [0.01, 16.23, 34.87], [5.73, 0.7, 32.85], [0.01, 17.48, 32.88], [0.01, 19.86, 32.85], [5.73, 18.66, 30.89], [0.01, 21.11, 30.83], [0.0, 16.3, 30.85], [5.75, 0.72, 28.59], [0.02, 17.4, 28.75], [0.01, 19.84, 28.92], [5.72, 11.46, 38.74], [0.0, 13.82, 38.97], [0.01, 9.1, 38.97], [5.72, 15.05, 36.89], [0.01, 10.23, 36.89], [0.01, 12.69, 36.89], [5.73, 11.46, 34.87], [0.01, 13.87, 34.87], [0.01, 9.04, 34.87], [5.72, 15.07, 32.86], [0.01, 10.25, 32.87], [0.0, 12.64, 32.89], [5.73, 11.46, 30.92], [7.62, 13.85, 30.88], [0.02, 9.02, 30.86], [5.73, 15.08, 28.98], [0.02, 10.3, 28.92], [0.0, 12.74, 28.82], [1.91, 4.28, 38.74], [3.82, 6.63, 38.97], [3.82, 1.91, 38.97], [1.91, 7.86, 36.89], [3.82, 3.04, 36.89], [3.82, 5.5, 36.89], [1.91, 4.27, 34.87], [3.82, 6.68, 34.87], [3.82, 1.85, 34.87], [1.9, 7.82, 32.87], [3.82, 3.07, 32.85], [3.82, 5.43, 32.86], [1.91, 4.26, 30.83], [3.82, 6.58, 30.81], [3.82, 1.92, 30.77], [1.9, 7.82, 28.77], [3.83, 3.06, 28.72], [3.86, 5.47, 28.73], [1.91, 18.65, 38.74], [3.82, 21.01, 38.97], [3.82, 16.29, 38.97], [1.91, 0.67, 36.89], [3.82, 17.41, 36.89], [3.82, 19.88, 36.89], [1.91, 18.65, 34.87], [3.82, 21.06, 34.87], [3.82, 16.23, 34.87], [1.91, 0.7, 32.85], [3.82, 17.47, 32.87], [3.82, 19.85, 32.87], [1.91, 18.66, 30.9], [3.82, 21.12, 30.88], [3.82, 16.3, 30.83], [1.88, 0.73, 28.59], [3.81, 17.44, 28.73], [3.82, 19.89, 28.96], [1.91, 11.46, 38.74], [3.82, 13.82, 38.97], [3.82, 9.1, 38.97], [1.91, 15.05, 36.89], [3.82, 10.23, 36.89], [3.82, 12.69, 36.89], [1.91, 11.46, 34.87], [3.82, 13.87, 34.87], [3.82, 9.04, 34.87], [1.92, 15.07, 32.85], [3.82, 10.27, 32.9], [3.82, 12.65, 32.88], [1.91, 11.48, 30.92], [3.83, 13.85, 30.86], [3.81, 8.98, 30.93], [1.91, 15.05, 29.02], [3.81, 10.24, 29.03], [3.83, 12.69, 28.8]], "relaxed_positions_A": [[5.93, 8.13, 7.11], [1.7, 8.14, 7.11], [3.81, 9.62, 7.33], [7.62, 9.26, 7.43], [1.49, 0.01, 7.66], [6.13, 0.01, 7.66], [1.93, 6.74, 9.11], [5.7, 6.74, 9.11], [1.81, 1.2, 9.28], [5.82, 1.2, 9.27], [3.81, 8.34, 9.15], [0.0, 5.55, 9.26], [0.0, 2.13, 9.2], [3.81, 0.68, 8.98], [0.0, 8.57, 9.27], [3.81, 5.23, 9.19], [1.6, 21.53, 10.8], [2.25, 2.71, 10.65], [5.37, 2.71, 10.65], [6.03, 21.53, 10.8], [7.62, 4.05, 10.95], [3.81, 9.31, 11.19], [7.62, 9.36, 11.18], [3.81, 4.12, 10.96], [6.03, 8.11, 11.44], [5.38, 5.39, 11.47], [2.24, 5.39, 11.46], [1.6, 8.11, 11.44], [5.72, 1.35, 13.0], [1.91, 1.35, 13.0], [5.72, 6.74, 13.0], [1.91, 6.74, 13.0], [0.0, 2.7, 13.0], [3.81, 0.0, 13.0], [3.81, 7.63, 13.0], [0.0, 5.85, 13.0], [3.81, 3.16, 13.0], [0.0, 10.32, 13.0], [5.39, 5.39, 14.58], [6.05, 8.09, 14.58], [1.58, 8.09, 14.58], [2.23, 5.39, 14.58], [3.81, 9.44, 14.9], [0.0, 4.04, 14.9], [3.81, 4.04, 14.9], [0.0, 9.44, 14.9], [2.23, 2.7, 15.23], [1.58, 0.0, 15.23], [6.05, 0.0, 15.23], [5.39, 2.7, 15.23], [1.91, 6.74, 16.81], [5.72, 6.74, 16.81], [1.91, 1.35, 16.81], [5.72, 1.35, 16.81], [3.81, 8.09, 16.81], [0.0, 5.39, 16.81], [0.0, 2.23, 16.81], [3.81, 0.46, 16.81], [0.0, 8.55, 16.81], [3.81, 4.93, 16.81], [1.58, 0.0, 18.39], [2.23, 2.7, 18.39], [5.39, 2.7, 18.39], [6.05, 0.0, 18.39], [0.0, 4.04, 18.72], [3.81, 9.44, 18.72], [0.0, 9.44, 18.72], [3.81, 4.04, 18.72], [6.05, 8.09, 19.04], [5.39, 5.39, 19.04], [2.23, 5.39, 19.04], [1.58, 8.09, 19.04], [5.72, 1.35, 20.62], [1.91, 1.35, 20.62], [5.72, 6.74, 20.62], [1.91, 6.74, 20.62], [0.0, 2.7, 20.62], [3.81, 0.0, 20.62], [3.81, 7.63, 20.62], [0.0, 5.85, 20.62], [3.81, 3.16, 20.62], [0.0, 10.32, 20.62], [5.39, 5.37, 22.19], [6.04, 8.11, 22.19], [1.58, 8.12, 22.17], [2.24, 5.37, 22.18], [3.8, 9.26, 22.4], [7.63, 4.03, 22.7], [3.81, 4.08, 22.69], [7.62, 9.37, 22.49], [2.26, 2.67, 23.09], [1.76, 21.56, 22.64], [5.87, 21.57, 22.64], [5.36, 2.67, 23.09], [1.95, 6.68, 24.58], [5.69, 6.69, 24.54], [1.73, 1.11, 24.35], [5.9, 1.12, 24.35], [3.81, 8.27, 24.46], [7.63, 5.54, 24.4], [0.0, 2.22, 24.44], [3.81, 0.42, 24.47], [7.63, 8.52, 24.4], [3.81, 5.21, 24.45], [1.72, 0.35, 26.43], [5.91, 0.35, 26.43], [3.81, 9.85, 26.15], [-0.0, 9.38, 26.21], [5.93, 8.14, 26.67], [1.71, 8.14, 26.67], [5.93, 18.92, 7.11], [1.7, 18.92, 7.11], [3.81, 20.41, 7.33], [7.62, 20.04, 7.43], [1.49, 10.79, 7.66], [6.13, 10.79, 7.66], [1.93, 17.53, 9.11], [5.7, 17.53, 9.11], [1.81, 11.99, 9.28], [5.82, 11.98, 9.27], [3.81, 19.12, 9.15], [0.0, 16.33, 9.26], [0.0, 12.92, 9.2], [3.81, 11.46, 8.98], [0.0, 19.35, 9.27], [3.81, 16.01, 9.19], [1.6, 10.75, 10.8], [2.25, 13.49, 10.65], [5.37, 13.5, 10.65], [6.03, 10.75, 10.8], [7.62, 14.84, 10.95], [3.81, 20.1, 11.19], [7.62, 20.14, 11.18], [3.81, 14.9, 10.96], [6.03, 18.89, 11.44], [5.38, 16.17, 11.47], [2.24, 16.17, 11.46], [1.6, 18.89, 11.44], [5.72, 12.13, 13.0], [1.91, 12.13, 13.0], [5.72, 17.52, 13.0], [1.91, 17.52, 13.0], [0.0, 13.48, 13.0], [3.81, 10.78, 13.0], [3.81, 18.41, 13.0], [0.0, 16.64, 13.0], [3.81, 13.94, 13.0], [0.0, 21.11, 13.0], [5.39, 16.18, 14.58], [6.05, 18.87, 14.58], [1.58, 18.87, 14.58], [2.23, 16.18, 14.58], [3.81, 20.22, 14.9], [0.0, 14.83, 14.9], [3.81, 14.83, 14.9], [0.0, 20.22, 14.9], [2.23, 13.48, 15.23], [1.58, 10.78, 15.23], [6.05, 10.78, 15.23], [5.39, 13.48, 15.23], [1.91, 17.52, 16.81], [5.72, 17.52, 16.81], [1.91, 12.13, 16.81], [5.72, 12.13, 16.81], [3.81, 18.87, 16.81], [0.0, 16.18, 16.81], [0.0, 13.02, 16.81], [3.81, 11.25, 16.81], [0.0, 19.33, 16.81], [3.81, 15.71, 16.81], [1.58, 10.78, 18.39], [2.23, 13.48, 18.39], [5.39, 13.48, 18.39], [6.05, 10.78, 18.39], [0.0, 14.83, 18.72], [3.81, 20.22, 18.72], [0.0, 20.22, 18.72], [3.81, 14.83, 18.72], [6.05, 18.87, 19.04], [5.39, 16.18, 19.04], [2.23, 16.18, 19.04], [1.58, 18.87, 19.04], [5.72, 12.13, 20.62], [1.91, 12.13, 20.62], [5.72, 17.52, 20.62], [1.91, 17.52, 20.62], [0.0, 13.48, 20.62], [3.81, 10.78, 20.62], [3.81, 18.41, 20.62], [0.0, 16.64, 20.62], [3.81, 13.94, 20.62], [0.0, 21.11, 20.62], [5.34, 16.16, 22.15], [6.16, 18.84, 22.28], [1.46, 18.84, 22.28], [2.28, 16.16, 22.15], [3.82, 20.16, 22.46], [7.62, 14.86, 22.56], [3.81, 14.81, 22.58], [7.63, 20.29, 22.46], [2.17, 13.49, 22.8], [1.62, 10.76, 22.84], [5.99, 10.76, 22.84], [5.45, 13.49, 22.8], [2.0, 17.31, 24.42], [5.62, 17.3, 24.43], [1.8, 12.1, 24.3], [5.82, 12.1, 24.3], [3.82, 18.79, 24.29], [7.63, 16.26, 24.34], [-0.0, 13.02, 24.45], [3.81, 11.86, 24.72], [0.0, 21.21, 24.38], [3.81, 15.73, 24.44], [1.51, 10.74, 25.78], [6.12, 10.74, 25.78], [3.82, 20.27, 26.08], [0.0, 20.31, 26.23], [6.09, 19.15, 25.85], [1.54, 19.15, 25.84], [5.72, 4.28, 38.76], [0.0, 6.63, 38.99], [0.0, 1.91, 39.0], [5.72, 7.86, 36.92], [0.0, 3.04, 36.92], [0.0, 5.5, 36.91], [5.72, 4.27, 34.9], [0.01, 6.68, 34.89], [0.0, 1.85, 34.9], [5.73, 7.83, 32.92], [0.0, 3.08, 32.89], [0.0, 5.44, 32.9], [5.72, 4.26, 30.88], [0.0, 6.61, 30.86], [0.0, 1.92, 30.81], [5.73, 7.84, 28.81], [7.63, 3.08, 28.76], [7.62, 5.47, 28.78], [5.72, 18.65, 38.76], [0.0, 21.01, 38.99], [0.0, 16.29, 39.0], [5.72, 0.67, 36.92], [0.0, 17.42, 36.92], [0.0, 19.88, 36.91], [5.72, 18.65, 34.9], [0.01, 21.06, 34.89], [0.0, 16.23, 34.9], [5.73, 0.7, 32.9], [0.0, 17.48, 32.93], [0.0, 19.85, 32.9], [5.72, 18.66, 30.95], [0.0, 21.12, 30.88], [0.0, 16.28, 30.91], [5.75, 0.72, 28.63], [0.0, 17.4, 28.82], [0.0, 19.82, 28.97], [5.72, 11.47, 38.76], [0.0, 13.82, 38.99], [0.0, 9.1, 39.0], [5.72, 15.05, 36.92], [0.0, 10.23, 36.92], [0.0, 12.69, 36.91], [5.72, 11.46, 34.9], [0.01, 13.87, 34.89], [0.0, 9.04, 34.9], [5.72, 15.06, 32.91], [0.0, 10.25, 32.91], [0.0, 12.63, 32.93], [5.73, 11.46, 30.97], [7.63, 13.85, 30.93], [0.0, 9.02, 30.9], [5.73, 15.06, 29.05], [0.01, 10.3, 28.96], [0.0, 12.72, 28.84], [1.91, 4.28, 38.76], [3.81, 6.63, 38.99], [3.82, 1.91, 39.0], [1.91, 7.86, 36.92], [3.82, 3.04, 36.92], [3.81, 5.5, 36.91], [1.91, 4.27, 34.9], [3.82, 6.68, 34.89], [3.82, 1.85, 34.9], [1.91, 7.83, 32.92], [3.82, 3.08, 32.88], [3.81, 5.43, 32.9], [1.91, 4.26, 30.88], [3.82, 6.59, 30.85], [3.82, 1.92, 30.8], [1.9, 7.84, 28.81], [3.82, 3.07, 28.73], [3.82, 5.48, 28.76], [1.91, 18.65, 38.76], [3.81, 21.01, 38.99], [3.82, 16.29, 39.0], [1.91, 0.67, 36.92], [3.82, 17.42, 36.92], [3.81, 19.88, 36.91], [1.91, 18.65, 34.9], [3.82, 21.06, 34.89], [3.82, 16.23, 34.9], [1.91, 0.7, 32.9], [3.82, 17.47, 32.92], [3.82, 19.84, 32.91], [1.91, 18.66, 30.95], [3.82, 21.12, 30.93], [3.82, 16.28, 30.89], [1.88, 0.73, 28.63], [3.81, 17.44, 28.8], [3.82, 19.87, 29.01], [1.91, 11.47, 38.76], [3.81, 13.82, 38.99], [3.82, 9.1, 39.0], [1.91, 15.05, 36.92], [3.82, 10.23, 36.92], [3.81, 12.69, 36.91], [1.91, 11.46, 34.9], [3.82, 13.87, 34.89], [3.82, 9.04, 34.9], [1.91, 15.06, 32.91], [3.82, 10.27, 32.93], [3.82, 12.64, 32.92], [1.91, 11.46, 30.97], [3.82, 13.85, 30.91], [3.82, 8.98, 30.97], [1.91, 15.05, 29.06], [3.82, 10.26, 29.06], [3.82, 12.69, 28.84]], "largest_force_eV_per_A": 0.072}, "notes_on_the_results": {"warnings": ["La₂Zr₂O₇'s bare levels, and so the dipole, are those of its partly filled plane, and may be far from a real surface's. So may the line-up, where the crystals hardly bond.", "The joined cell has rearranged, moving an atom of O in La₂Zr₂O₇ by 1.9 Å, and another search could end elsewhere."]}, "run_times": ["structure search with the learned potential PET-MAD and D3 (328 atoms): 1,060 s on 16 vCPUs (AMD EPYC).", "r²SCAN+rVV10 potentials and edges of a bulk crystal in our DFT code (22 atoms): 9 s on 16 vCPUs (AMD EPYC).", "HSE06 band edges of a bulk crystal in our DFT code (22 atoms): 13 s on 60 vCPUs (AMD EPYC).", "r²SCAN+rVV10 relaxation of a slab in our DFT code, 3 runs (108 to 328 atoms): 87 to 3,434 s each on 16 vCPUs (Intel Xeon).", "r²SCAN+rVV10 single point of a slab in our DFT code (328 atoms): 599 s on 60 vCPUs (Intel Xeon).", "r²SCAN+rVV10 single point of a slab in our DFT code, 2 runs (108 to 220 atoms): 122 to 508 s each on 16 vCPUs (Intel Xeon)."]}